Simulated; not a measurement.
{"formula": "Zn2AuGaTe4", "space_group": "I-42m", "property": "band gap", "method": {"name": "HSE06, without phonons or spin–orbit coupling, but for the values that name the coupling", "program": "dft", "known_error": "In our tests on 150 semiconductors to which it gave 1 to 4 eV, HSE06 missed the measured gap by 0.3 eV on average, and was up to about 1 eV too narrow in ionic ones."}, "notes": ["The change that spin–orbit coupling makes to the gap is from HSE06 made self-consistent with it.", "In our tests on 16 gaps under 4 eV, HSE06 with the coupling was 0.2 eV narrower than measured on average, and it can be 1 eV narrower in an ionic crystal."], "values": {"band_gap_eV": 1.33, "gap_type": "direct", "valence_top_at": "Γ", "conduction_bottom_at": "Γ", "least_direct_gap_eV": 1.33, "band_gap_with_spin_orbit_eV": 1.06, "least_direct_gap_with_spin_orbit_eV": 1.06}, "structure": {"cell": {"a": 6.161, "c": 12.129}, "sites": [["Au", "2a", 0, 0, 0], ["Zn", "4d", 0, 0.5, 0.25], ["Ga", "2b", 0, 0, 0.5], ["Te", "8i", 0.2562, 0.2562, 0.1274]], "relaxed_in": "r²SCAN+rVV10", "starting_structure": "a guess, made by putting other elements into a known structure and scaling its cell"}, "ground_state": {"method": "r²SCAN+rVV10", "program": "dft", "energy_above_hull_meV_per_atom": 32, "band_gap_eV": 0.85, "band_gap_with_spin_orbit_eV": 0.63, "magnetic_order": "none"}, "run_times": {"this_property": ["HSE06 single point with band energies (8 atoms, 75 k-points, bands at 1 k-point): 27 s on 16 vCPUs (AMD EPYC).", "HSE06 single point (8 atoms, 16 k-points): 8 s on 16 vCPUs (AMD EPYC).", "HSE06+SOC single point (8 atoms, 16 k-points): 55 s on 16 vCPUs (AMD EPYC).", "Together these used 24 vCPU-minutes."]}}